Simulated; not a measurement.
{"formula": "Ag2AlTe3", "space_group": "Cc", "property": "plasma frequency and Fermi velocity", "method": {"name": "r²SCAN+rVV10", "program": "The DFT code and BoltzTraP2 26.3.1", "known_error": "In our tests on 28 metals, its plasma frequencies missed the measured ones by 13% in the median and were mostly too high, most of all in the magnets Fe and FeSn, at 1.7 and 2.6 times the measured."}, "notes": ["BoltzTraP2 interpolated the bands from 464 irreducible k-points. The sums over the Fermi surface are at 300 K, without spin–orbit coupling. The plasma frequency is Drude's, unscreened. All electrons are taken to have one mean free path λ, which isn't calculated. Correlations that make electrons heavier are left out."], "structure": {"cell": {"a": 7.649, "b": 13.387, "c": 7.51, "beta": 108.82}, "sites": [["Ag", "4a", 0, 0.0844, 0], ["Ag", "4a", 0.0059, 0.2542, 0.4993], ["Al", "4a", 0.015, 0.4184, 0.0093], ["Te", "4a", 0.3845, 0.0768, 0.1361], ["Te", "4a", 0.3842, 0.2425, 0.6159], ["Te", "4a", 0.3739, 0.4146, 0.1174]], "relaxed_in": "r²SCAN+rVV10", "starting_structure": "a guess, made by putting other elements into a known structure and scaling its cell"}, "values": {"plasma_frequency_eV": 2.26, "rms_fermi_velocity_1e5_m_per_s": 3.39, "resistivity_times_mean_free_path_1e-16_ohm_m2": 34.9, "lowest_plasma_frequency_eV": 1.95, "highest_plasma_frequency_eV": 2.63, "resistivity_times_mean_free_path_along_best_axis_1e-16_ohm_m2": 25.0, "resistivity_times_mean_free_path_along_worst_axis_1e-16_ohm_m2": 48.5}, "ground_state": {"method": "r²SCAN+rVV10", "program": "dft", "energy_above_hull_meV_per_atom": 61, "magnetic_order": "none"}, "notes_on_the_results": {"notes": ["The plasma frequency is 2.63 eV at 7° from c, 2.16 at 7° from the normal to the bc plane and 1.95 along b, with a root mean square of 2.26. On their own k-mesh, these sums have 0.52 states per eV and atom at the Fermi level.", "The resistivity times λ is 25.0 × 10⁻¹⁶ Ω m² along c, 39.6 normal to the bc plane and 48.5 along b, with a harmonic mean of 34.9."]}, "run_times": {"this_property": ["r²SCAN+rVV10 single point with band energies, 5 runs (12 atoms, 135 k-points): from 27 s (bands at 68 k-points) to 87 s (bands at 464 k-points) on 16 vCPUs (AMD EPYC), summing to 4.4 min.", "BoltzTraP2, band interpolation and Boltzmann transport, 3 runs (12 atoms, 5 bands): from 2 s (68 irreducible k-points) to 3 s (464 irreducible k-points) on 4 vCPUs (AMD EPYC), summing to 7 s.", "Together these used 71 vCPU-minutes."]}}